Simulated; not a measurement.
{"material": "I-43d Y₂C₃(110) on Pnma PbBi₂S₄(001)", "family": "metals on semiconductors and insulators", "design": {"substrate": "PbBi2S4", "film": "Y2C3", "fit": 1}, "method": "One abrupt interface between two stoichiometric slabs in vacuum, at 0 K, with the film strained to the substrate. Indices are on the axes of each space group's standard setting. Each crystal was relaxed beforehand in r²SCAN+rVV10 in VASP. The learned potential PET-MAD ranked its faces and endings, and with D3 chose the arrangement, and but for magnetic metals and some other magnets set the film's thinning and inner displacements and each slab's far face, which DFT holds as they are. r²SCAN+rVV10 in our DFT code (PAW, 480 eV, dipole correction) relaxed up to 6 Å on each side of the interface, and the same atoms of each slab alone, for up to three pairs of endings. The values are those of the pair with the highest work of separation less the cost of its two cuts, which is the potential's less what the bare slabs gain in DFT. Band edges are those of the unstrained bulk crystals in HSE06, plus any spin–orbit shift, lined up by the atoms' potentials in each slab's middle, and followed to the interface along any field there. The spin–orbit shifts of PbBi₂S₄ are HSE06's own, on that build. They're how far the whole zone's edges move, against the mean potential, when the coupling is turned on.", "check_against_measurements": {"summary": "The barriers were compared with published measurements on 249 pairs, whatever face was measured and with a pair's two barriers related by its measured gap, and were 0.45 eV off for electrons and 0.53 for holes (root mean square), with the largest misses on wide gaps. Their differences between two substrates under one metal beat predicting none, though for electrons only narrowly without the gaps of over 5 eV, but those between two metals on one substrate didn't: they were 0.44 eV off against 0.38, though 70% of those measured at 0.2 eV or more had the right sign. The works were compared with those of 62 pairs, mostly from liquid drops on ceramics or glass and then raised by 28% (the median by which the solid metals' calculated surface energies exceed their liquids' measured surface tensions), and were 0.76 J/m² too high on average, most of all on nitrides, SiC and diamond, and their differences were worse than predicting none (1.04 against 0.54 J/m²). The dipole is unchecked. Where two metals' barriers were calculated to differ by 0.65 eV or more, the measured difference was typically a third of that, so a ranking of metals is the calculation's, and may not hold in real contacts. The 25 electron barriers that were calculated at 0.6 eV or less, with 1.5 eV or more for holes, were 0.5 eV too low on average. About a fifth of the library was added after this comparison: most of its magnets, ordered alloys and semimetals, every crystal of over 24 atoms, and those with Pr, Nd or a noble gas. Eleven electron barriers with those metals, seven of them Cr's, were then 0.77 eV off, or 0.43 without Cr on BN, which was 2.2 eV too low. Three more were stopped unfinished.", "properties": {"electron barrier": {"bar": "missed, with an error in a change of substrate of 0.63 eV, against a bar of 0.40 and 1.31 for predicting no change", "least_change_taken_as_resolved": "0.65 eV"}, "hole barrier": {"bar": "missed, with an error in a change of substrate of 0.80 eV, against a bar of 0.40 and 1.71 for predicting no change", "least_change_taken_as_resolved": "0.8 eV"}}, "failed": {"a barrier's change between two metals on one substrate": "an error of 0.44 eV, against a bar of 0.40 and 0.38 for predicting no change", "work of separation": "an error in a change of 1.04 J/m², against a bar of 0.45 and 0.54 for predicting no change"}}, "known_limit": "Against measurements of liquid metals on crystals with a gap, this method's works of separation did worse than predicting no change. They are those of ideal, clean faces, and can be many times the measured ones, above all on diamond, SiC and nitrides.", "warnings": ["Only those faces of PbBi₂S₄ that have small cells were tried, so it may have one of lower energy.", "Nothing tests how far the two crystals would react in time, or whether this interface could be grown. Other faces, endings or oxygen contents can give very different values."], "caution": "Some of these results are doubtful; see the notes after them.", "substrate": {"formula": "PbBi2S4", "space_group": "Pnma", "lattice_lengths_A": [11.753, 4.082, 14.526], "face": "(001)", "cells_in_the_ending": 1, "outer_planes_before_relaxing": "S₂, Pb at 0.9 Å, Bi₂S at 1.7 Å, S at 2.9 Å", "on_the_relaxed_bare_face": "each element's outermost atom lies at a depth of 0.0 Å for S, 1.2 Å for Pb and 1.4 Å for Bi", "hse06_gap_eV": 1.12, "r2scan_rvv10_gap_without_spin_orbit_coupling_eV": 1.34, "spin_orbit_coupling_included": true, "bare_ionisation_energy_eV": 6.29, "bare_electron_affinity_eV": 5.17}, "film": {"formula": "Y2C3", "space_group": "I-43d", "lattice_lengths_A": [8.221, 8.221, 8.221], "face": "(110)", "cells_in_the_ending": 1, "outer_planes_before_relaxing": "Y₂C, Y at 0.6 Å, C₃ at 1.4 Å, C at 1.7 Å", "on_the_relaxed_bare_face": "each element's outermost atom lies at a depth of 0.0 Å for Y and 0.2 Å for C", "note": "The lattice lengths are the unstrained crystal's, and the bare levels the strained film's.", "bare_work_function_eV": 2.97}, "fit": "2 cells of Y₂C₃(110) on 2 of PbBi₂S₄(001), with [001] along [010], in 95.9 Å² and 192 atoms; the film is strained by +1.1% and −0.7% in the plane and +0.4% along its normal", "values": {"electron_barrier_eV": null, "hole_barrier_eV": null, "work_of_separation_J_per_m2": 2.05, "shortest_distance_across_A": 2.64, "interface_dipole_eV": null}, "standard_errors": {"electron_barrier_eV": null, "hole_barrier_eV": null, "interface_dipole_eV": null}, "definitions": {"electron_barrier_eV": "The substrate's conduction edge less the Fermi level.", "hole_barrier_eV": "The Fermi level less the substrate's valence edge.", "work_of_separation_J_per_m2": "The energy to part the interface into two relaxed slabs, with the film still strained.", "shortest_distance_across_A": "The shortest distance between an atom of the substrate and one of the film.", "interface_dipole_eV": "How far joining raises the film's levels against the substrate's, from where a common vacuum level puts them.", "standard_errors": "Rough allowances for tied endings, a field in a slab, charge in r²SCAN's bands or a semimetal's gap on the k-mesh. They aren't statistical, and leave out the method's own error."}, "search": ["the learned potential PET-MAD, with D3's dispersion, relaxed 48 placings of 3 pairs of endings, and has a work of separation of 2.04 J/m² for this one", "PbBi₂S₄ ends, before relaxing and in one cell of its face, in S₂, Pb at 0.9 Å, Bi₂S at 1.7 Å, S at 2.9 Å", "Y₂C₃ ends, before relaxing and in one cell of its face, in Y₂C, Y at 0.6 Å, C₃ at 1.4 Å, C at 1.7 Å"], "other_endings": null, "bonding": "shortest distance across 2.64 Å (Y–S, the film's atom first); contacts within 1.17 times their covalent radii and 0.7 Å of both atoms' shortest: Y–S 14.6 per nm² at 2.64–2.93 Å, Y–Bi 2.1 per nm² at 3.25–3.40 Å, Y–Pb 1.0 per nm² at 3.35 Å", "structure": {"cell_A": [[8.163, 0.0, 0.0], [0.0, 11.753, 0.0], [0.0, 0.0, 56.0]], "symbols": "S S Pb Bi Bi S S S S Bi Bi Pb S S S S Pb Bi Bi S S S S Bi Bi Pb S S S S Pb Bi Bi S S S S Bi Bi Pb S S S S Pb Bi Bi S S S S Bi Bi Pb S S S S Pb Bi Bi S S S S Bi Bi Pb S S S S Pb Bi Bi S S S S Bi Bi Pb S S S S Pb Bi Bi S S S S Bi Bi Pb S S S S Pb Bi Bi S S S S Bi Bi Pb S S C Y C C C C Y C Y Y C Y C C C C Y C Y Y C Y C C C C Y C Y Y C Y C C C C Y C Y Y C Y C C C C Y C Y Y C Y C C C C Y C Y Y C Y C C C C Y C Y Y C Y C C C C Y C Y Y", "substrate_atoms": 112, "positions_from_the_learned_potential_A": [[1.02, 11.45, 7.6], [3.06, 3.12, 7.86], [1.02, 8.9, 8.81], [3.06, 0.8, 9.0], [1.03, 4.33, 9.37], [3.06, 6.43, 9.32], [3.06, 9.72, 10.56], [1.02, 1.96, 10.94], [1.02, 5.21, 12.08], [3.06, 6.98, 11.98], [1.02, 10.94, 12.4], [3.06, 2.91, 12.94], [1.02, 8.67, 13.64], [3.06, 0.21, 13.83], [3.06, 6.08, 14.89], [1.02, 2.8, 15.09], [3.06, 8.79, 15.78], [1.02, 5.08, 16.41], [3.06, 1.2, 16.58], [1.02, 11.13, 16.66], [1.02, 7.81, 17.81], [3.06, 3.94, 18.17], [3.06, 0.63, 19.32], [1.02, 10.55, 19.41], [3.06, 6.67, 19.57], [1.02, 2.96, 20.21], [3.06, 8.95, 20.9], [1.02, 5.67, 21.09], [1.02, 11.55, 22.16], [3.06, 3.08, 22.35], [1.02, 8.84, 23.04], [3.06, 0.79, 23.68], [1.02, 4.68, 23.84], [3.06, 6.5, 23.93], [3.06, 9.82, 25.08], [1.02, 1.93, 25.43], [1.02, 5.25, 26.58], [3.06, 7.08, 26.67], [1.02, 10.96, 26.84], [3.06, 2.91, 27.47], [1.02, 8.67, 28.16], [3.06, 0.21, 28.35], [3.06, 6.08, 29.42], [1.02, 2.8, 29.61], [3.06, 8.79, 30.31], [1.08, 5.08, 30.85], [3.16, 1.2, 30.95], [1.01, 11.33, 31.78], [1.27, 7.77, 32.38], [3.1, 4.0, 32.64], [3.08, 0.37, 35.19], [1.36, 10.35, 34.22], [3.13, 6.54, 33.88], [0.86, 3.34, 34.4], [3.3, 8.47, 35.85], [2.19, 4.42, 36.95], [5.1, 11.45, 7.6], [7.14, 3.12, 7.86], [5.11, 8.9, 8.81], [7.14, 0.8, 9.0], [5.11, 4.33, 9.37], [7.14, 6.43, 9.32], [7.14, 9.72, 10.56], [5.1, 1.96, 10.94], [5.1, 5.21, 12.08], [7.15, 6.98, 11.98], [5.1, 10.94, 12.4], [7.14, 2.91, 12.94], [5.1, 8.67, 13.64], [7.14, 0.21, 13.83], [7.14, 6.08, 14.89], [5.1, 2.8, 15.09], [7.14, 8.79, 15.78], [5.1, 5.08, 16.41], [7.14, 1.2, 16.58], [5.1, 11.13, 16.66], [5.1, 7.81, 17.81], [7.14, 3.94, 18.17], [7.14, 0.63, 19.32], [5.1, 10.55, 19.41], [7.14, 6.67, 19.57], [5.1, 2.96, 20.21], [7.14, 8.95, 20.9], [5.1, 5.67, 21.09], [5.1, 11.55, 22.16], [7.14, 3.08, 22.35], [5.1, 8.84, 23.04], [7.14, 0.79, 23.68], [5.1, 4.68, 23.84], [7.14, 6.5, 23.93], [7.14, 9.82, 25.08], [5.1, 1.93, 25.43], [5.1, 5.25, 26.58], [7.14, 7.08, 26.67], [5.1, 10.96, 26.84], [7.14, 2.91, 27.47], [5.1, 8.67, 28.16], [7.14, 0.21, 28.35], [7.14, 6.08, 29.42], [5.1, 2.8, 29.61], [7.14, 8.79, 30.31], [5.12, 5.15, 31.0], [6.98, 1.18, 30.97], [5.05, 11.25, 31.62], [4.88, 7.7, 32.26], [6.81, 3.27, 32.81], [7.89, 0.53, 35.55], [5.79, 10.66, 35.14], [7.48, 6.2, 33.89], [5.38, 2.86, 35.14], [7.42, 8.57, 35.18], [5.5, 5.57, 35.61], [6.95, 10.68, 48.4], [5.12, 4.07, 48.28], [5.89, 11.17, 47.94], [6.5, 2.25, 47.44], [3.57, 8.66, 47.33], [6.04, 5.91, 47.2], [0.41, 6.82, 46.68], [6.18, 6.58, 46.09], [5.76, 9.29, 46.21], [3.71, 6.35, 46.2], [0.2, 9.39, 46.15], [6.67, 4.08, 45.34], [0.07, 8.74, 44.99], [5.95, 11.44, 44.81], [0.54, 5.31, 44.77], [4.22, 8.12, 44.41], [6.61, 7.01, 43.76], [4.19, 7.37, 43.32], [3.75, 4.61, 43.14], [5.8, 1.68, 43.21], [6.24, 4.41, 43.0], [4.63, 9.88, 42.6], [6.26, 5.24, 41.96], [6.6, 8.61, 41.88], [7.92, 8.42, 41.73], [6.22, 11.68, 41.53], [4.55, 7.04, 40.88], [6.22, 0.72, 40.44], [5.82, 3.43, 40.26], [7.89, 6.28, 40.31], [4.12, 9.65, 39.98], [6.64, 9.9, 39.79], [4.44, 8.75, 39.01], [5.77, 5.73, 38.92], [4.57, 5.32, 39.02], [0.02, 8.15, 38.54], [2.48, 6.92, 38.0], [0.05, 7.05, 37.87], [7.66, 4.76, 37.3], [5.85, 7.75, 37.27], [2.87, 4.8, 48.4], [1.04, 9.95, 48.28], [1.8, 5.29, 47.94], [2.42, 8.12, 47.44], [7.65, 2.79, 47.33], [1.95, 0.03, 47.2], [4.49, 0.95, 46.68], [2.1, 0.71, 46.09], [1.68, 3.42, 46.21], [7.79, 0.48, 46.2], [4.28, 3.51, 46.15], [2.58, 9.96, 45.34], [4.15, 2.87, 44.99], [1.87, 5.57, 44.81], [4.62, 11.18, 44.77], [0.14, 2.25, 44.41], [2.53, 1.14, 43.76], [0.1, 1.49, 43.32], [7.83, 10.49, 43.14], [1.72, 7.55, 43.21], [2.16, 10.29, 43.0], [0.55, 4.02, 42.6], [1.97, 11.15, 41.98], [2.52, 2.71, 41.83], [3.86, 2.53, 41.75], [2.17, 5.81, 41.49], [0.47, 1.1, 40.9], [2.18, 6.61, 40.39], [1.68, 9.34, 40.32], [3.77, 0.46, 40.37], [0.08, 3.87, 39.71], [2.58, 4.05, 39.72], [8.09, 2.78, 38.92], [1.67, 11.53, 38.84], [0.43, 11.16, 38.93], [4.19, 2.28, 38.57], [6.64, 1.04, 38.04], [4.16, 1.15, 37.96], [3.66, 10.59, 37.51], [1.8, 1.7, 37.23]], "relaxed_positions_A": [[1.02, 11.45, 7.6], [3.06, 3.12, 7.86], [1.02, 8.9, 8.81], [3.06, 0.8, 9.0], [1.03, 4.33, 9.37], [3.06, 6.43, 9.32], [3.06, 9.72, 10.56], [1.02, 1.96, 10.94], [1.02, 5.21, 12.08], [3.06, 6.98, 11.98], [1.02, 10.94, 12.4], [3.06, 2.91, 12.94], [1.02, 8.67, 13.64], [3.06, 0.21, 13.83], [3.06, 6.08, 14.89], [1.02, 2.8, 15.09], [3.06, 8.79, 15.78], [1.02, 5.08, 16.41], [3.06, 1.2, 16.58], [1.02, 11.13, 16.66], [1.02, 7.81, 17.81], [3.06, 3.94, 18.17], [3.06, 0.63, 19.32], [1.02, 10.55, 19.41], [3.06, 6.67, 19.57], [1.02, 2.96, 20.21], [3.06, 8.95, 20.9], [1.02, 5.67, 21.09], [1.02, 11.55, 22.16], [3.06, 3.08, 22.35], [1.02, 8.84, 23.04], [3.06, 0.79, 23.68], [1.02, 4.68, 23.84], [3.06, 6.5, 23.93], [3.06, 9.82, 25.08], [1.02, 1.93, 25.43], [1.02, 5.25, 26.58], [3.06, 7.08, 26.67], [1.02, 10.96, 26.84], [3.06, 2.91, 27.47], [1.02, 8.67, 28.16], [3.06, 0.21, 28.35], [3.06, 6.08, 29.42], [1.02, 2.8, 29.61], [3.06, 8.79, 30.31], [1.02, 5.09, 30.95], [3.11, 1.15, 30.96], [0.99, 11.25, 31.67], [1.22, 7.78, 32.28], [3.08, 4.2, 32.67], [3.05, 0.57, 34.99], [1.23, 10.32, 34.2], [3.13, 6.61, 33.84], [0.44, 3.38, 34.18], [3.24, 8.81, 35.81], [2.16, 4.86, 36.75], [5.1, 11.45, 7.6], [7.14, 3.12, 7.86], [5.11, 8.9, 8.81], [7.14, 0.8, 9.0], [5.11, 4.33, 9.37], [7.14, 6.43, 9.32], [7.14, 9.72, 10.56], [5.1, 1.96, 10.94], [5.1, 5.21, 12.08], [7.15, 6.98, 11.98], [5.1, 10.94, 12.4], [7.14, 2.91, 12.94], [5.1, 8.67, 13.64], [7.14, 0.21, 13.83], [7.14, 6.08, 14.89], [5.1, 2.8, 15.09], [7.14, 8.79, 15.78], [5.1, 5.08, 16.41], [7.14, 1.2, 16.58], [5.1, 11.13, 16.66], [5.1, 7.81, 17.81], [7.14, 3.94, 18.17], [7.14, 0.63, 19.32], [5.1, 10.55, 19.41], [7.14, 6.67, 19.57], [5.1, 2.96, 20.21], [7.14, 8.95, 20.9], [5.1, 5.67, 21.09], [5.1, 11.55, 22.16], [7.14, 3.08, 22.35], [5.1, 8.84, 23.04], [7.14, 0.79, 23.68], [5.1, 4.68, 23.84], [7.14, 6.5, 23.93], [7.14, 9.82, 25.08], [5.1, 1.93, 25.43], [5.1, 5.25, 26.58], [7.14, 7.08, 26.67], [5.1, 10.96, 26.84], [7.14, 2.91, 27.47], [5.1, 8.67, 28.16], [7.14, 0.21, 28.35], [7.14, 6.08, 29.42], [5.1, 2.8, 29.61], [7.14, 8.79, 30.31], [5.14, 5.19, 31.05], [6.92, 1.16, 31.0], [5.0, 11.14, 31.47], [4.83, 7.72, 32.18], [6.27, 2.84, 33.01], [8.21, 0.56, 35.58], [5.8, 11.47, 34.92], [7.48, 6.3, 33.72], [5.01, 3.08, 35.37], [6.94, 9.06, 34.66], [5.44, 5.81, 35.48], [6.9, 10.99, 48.26], [5.07, 4.39, 48.14], [5.83, 11.49, 47.8], [6.45, 2.57, 47.31], [3.52, 8.98, 47.2], [5.99, 6.23, 47.07], [0.36, 7.14, 46.55], [6.13, 6.9, 45.95], [5.71, 9.61, 46.07], [3.66, 6.67, 46.06], [0.15, 9.71, 46.02], [6.61, 4.4, 45.21], [0.02, 9.06, 44.85], [5.9, 11.76, 44.67], [0.49, 5.62, 44.63], [4.17, 8.44, 44.27], [6.56, 7.33, 43.62], [4.14, 7.68, 43.18], [3.7, 4.93, 43.01], [5.75, 2.0, 43.07], [6.19, 4.73, 42.86], [4.56, 10.23, 42.46], [6.13, 5.54, 41.79], [6.56, 8.92, 41.74], [7.88, 8.77, 41.55], [6.17, 12.0, 41.37], [4.47, 7.32, 40.72], [6.19, 1.16, 40.37], [5.74, 3.75, 40.14], [7.8, 6.67, 40.13], [4.12, 9.96, 39.83], [6.63, 10.22, 39.64], [4.39, 9.09, 38.83], [5.72, 6.06, 38.69], [4.54, 5.6, 38.88], [-0.22, 8.5, 38.36], [2.41, 7.25, 37.83], [0.0, 7.44, 37.65], [7.66, 5.13, 37.08], [5.83, 8.11, 36.99], [2.82, 5.12, 48.26], [0.98, 10.26, 48.14], [1.75, 5.61, 47.8], [2.37, 8.44, 47.31], [7.6, 3.11, 47.2], [1.9, 0.35, 47.07], [4.44, 1.27, 46.55], [2.04, 1.03, 45.95], [1.62, 3.73, 46.07], [7.74, 0.79, 46.06], [4.23, 3.83, 46.02], [2.53, 10.28, 45.21], [4.1, 3.19, 44.85], [1.82, 5.88, 44.67], [4.57, 11.5, 44.63], [0.08, 2.56, 44.27], [2.48, 1.45, 43.62], [0.05, 1.81, 43.18], [7.78, 10.81, 43.01], [1.67, 7.87, 43.07], [2.11, 10.61, 42.86], [0.47, 4.37, 42.49], [2.03, 11.45, 41.82], [2.45, 3.05, 41.69], [3.79, 2.84, 41.66], [2.05, 6.16, 41.33], [0.42, 1.45, 40.73], [2.08, 7.0, 40.27], [1.69, 9.7, 40.19], [3.76, 0.83, 40.25], [-0.04, 4.22, 39.51], [2.47, 4.39, 39.56], [8.19, 3.12, 38.75], [1.69, 11.82, 38.59], [0.46, 11.5, 38.86], [3.75, 2.63, 38.57], [6.76, 1.27, 37.78], [4.37, 1.71, 37.9], [3.69, 11.02, 37.35], [1.88, 2.14, 36.94]], "largest_force_eV_per_A": 0.056}, "notes_on_the_results": {"warnings": ["The Fermi level has reached r²SCAN's own conduction band, whose carriers hold it back, so the barriers are less sure. The edges are read just behind the relaxed atoms.", "The joined cell has rearranged, moving an atom of S in PbBi₂S₄ by 2.0 Å, and another search could end elsewhere.", "The comparison with measurements had no search of the whole zone, and took every spin–orbit shift from r²SCAN, so it doesn't test how the edges of PbBi₂S₄ are found here."], "why_null": "Values of electron_barrier_eV, hole_barrier_eV, interface_dipole_eV and other_endings that aren't known to be sound are left out."}, "run_times": ["structure search with the learned potential PET-MAD and D3 (192 atoms): 696 s on 16 vCPUs (Intel Xeon).", "r²SCAN+rVV10 potentials and edges of a bulk crystal in our DFT code (28 atoms): 18 s on 16 vCPUs (Intel Xeon).", "HSE06 band edges of a bulk crystal in our DFT code (28 atoms): 17 s on 60 vCPUs (AMD EPYC).", "r²SCAN+rVV10 relaxation of a slab in our DFT code, 5 runs (112 to 192 atoms): 113 to 2,618 s each on 16 vCPUs (AMD EPYC, Intel Xeon).", "r²SCAN+rVV10 single point of a slab in our DFT code, 2 runs (192 atoms): 276 to 586 s each on 60 vCPUs (AMD EPYC, Intel Xeon).", "r²SCAN+rVV10 single point of a slab in our DFT code (112 atoms): 173 s on 16 vCPUs (AMD EPYC).", "r²SCAN+rVV10 relaxation of a slab in our DFT code, 6 runs (80 to 192 atoms): 316 to 14,389 s each on 16 vCPUs (AMD EPYC, Intel Xeon).", "r²SCAN+rVV10 single point of a slab in our DFT code, 3 runs (80 atoms): 279 to 313 s each on 16 vCPUs (AMD EPYC).", "r²SCAN+rVV10 single point of a slab in our DFT code (192 atoms): 2,911 s on 60 vCPUs (Intel Xeon).", "HSE06 band edges of PbBi₂S₄, at listed points and over the zone, in our DFT code (28 atoms): 31 s on 16 vCPUs (AMD EPYC).", "HSE06 band edges of PbBi₂S₄ over the zone, without and with spin–orbit coupling, each started from r²SCAN, in our DFT code (28 atoms): 359 s on 16 vCPUs (Intel Xeon)."]}